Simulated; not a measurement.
{"property": "ideal tensile strength", "host": "GaN", "host_structure": "zinc-blende", "load": "tension along [1 1 0]", "series": ["Ideal strengths of zinc-blende GaN", "The ideal strength of zinc-blende crystals in tension along [1 1 0]"], "definition": "The crystal is stretched along [1 1 0], which is z, with its atoms and the other five stresses relaxed. The x axis is along [0 0 1]. The ideal strength is the first peak of the true stress against the engineering strain, along a path that keeps the cell's periodicity and the symmetry that the load leaves. It is an upper bound for a crystal with no defects, and real ones usually fail far below it.", "method": "r²SCAN, PBEsol and RPBE each relaxed the crystal and followed its own path, in VASP 6.6.1 (a patched build), in a cell of 2 atoms with 10,648 k-points and Gaussian smearing of 0.1 eV. All values are from plane waves to 600 eV and the PAW datasets Ga_h and N_GW_new. Stresses were corrected for the basis's Pulay stress. An optimiser of ours relaxed whatever the load's symmetry leaves free, until what was left should change the stress by about 1% or 0.02 GPa, though a point, even the peak, can be some 6% high where the crystal is about to give way. The highest point was then nudged, within that symmetry, and relaxed again more tightly. A fall of under 2% or 0.03 GPa isn't counted as a peak. The peak is the highest calculated point, so its strain can be off by half a step, and its stress can be about 2% low. HSE06 is a single point at r²SCAN's peak, on 216 k-points. Its stress is the slope of its energy along that path, with r²SCAN's change to the finer mesh added, so it only estimates its own peak. The runs had no spin. r²SCAN's path was tested near its highest stress, and further back if it was unstable there. The test took the phonons by finite displacements (Phonopy), at the 16 wavevectors of a supercell of 32 atoms with 108 k-points, and long waves in every direction from the elastic constants under that stress. It misses instabilities at other wavevectors, and any that has healed by that strain. Wavevectors are in the conventional cell's reciprocal vectors. Gaps are those on the k-mesh. There is no spin–orbit coupling, zero-point motion or temperature.", "known_errors": "On the cases calculated so far, the main method missed its check against published measurements, most of them taken from abstracts or at second hand: the limit in tension should be at least the strength of the best whiskers, nanowires and sheets, and was 2.4 times that at the median of 31 axes. But it was over 10% below in 5, mostly fcc metals along [1 1 0], whose measurements are themselves doubtful. Over all, the order was right in 84% of the pairs whose measurements differ by over 30%. In a sample of cases, a finer k-mesh with less smearing moved most peaks by under 1%, but several metals' by up to 7%. Where a curve pauses, the mesh can also decide whether that pause counts as the first peak, and so change the value severalfold. Single points in a second code, our DFT code, on the same structures gave most peak stresses within 2%, and all over 1 GPa within 6%. Where PBEsol's peak was estimated in the same way as HSE06's, as a test, it missed that functional's own by 1% at the median, but by over 10% in a few cases.", "peak_stress_GPa": {"r2SCAN": 35.0, "PBEsol": 32.6, "RPBE": 29.2, "HSE06": 35.8}, "agreement": "The methods span 6.6 GPa, or 20% of their mean size.", "strain_at_the_peak_percent": {"r2SCAN": 27.5, "PBEsol": 25.0, "RPBE": 27.5}, "how_the_path_ends": {"r2SCAN, PBEsol and RPBE": "The stress passes through a smooth peak."}, "earlier_instability": "In r²SCAN no tested phonon or long wave is clearly unstable at a strain of 22.5%, where the stress is 98% of its highest.", "peak_stress_over_modulus_under_this_load_r2SCAN": 0.119, "unstrained_crystal": {"space_group": "F-43m (216)", "conventional_cell_to_which_the_indices_refer": {"r2SCAN": {"a_ang": 4.504}, "PBEsol": {"a_ang": 4.502}, "RPBE": {"a_ang": 4.586}}, "modulus_under_this_load_from_the_elastic_constants_r2SCAN_GPa": 293, "the_same_from_a_parabola_through_the_path's_first_three_points_r2SCAN_GPa": 299, "structure_r2SCAN": {"cell_ang": [[2.252, -1.593, 1.593], [2.252, 1.593, 1.593], [0.0, 0.0, 3.185]], "atoms_ang": ["Ga 0.000 0.000 0.000", "N 1.126 0.000 1.593"]}}, "path_r2SCAN": {"columns": ["strain_percent", "stress_GPa", "energy_meV_per_atom", "volume_change_percent", "strain_along_x_percent", "strain_along_y_percent", "the_Ga–N_bond_that_stretches_most_ang", "gap_eV"], "rows": ["0.0 | 0.0 | 0.0 | 0.0 | 0.0 | 0.0 | 1.95 | 2.13", "1.0 | 2.91 | 1.0 | 0.5 | -0.6 | 0.1 | 1.956 | 2.06", "2.5 | 7.01 | 6.3 | 1.2 | -1.5 | 0.2 | 1.966 | 1.95", "5.0 | 13.0 | 23.7 | 2.2 | -3.1 | 0.5 | 1.982 | 1.78", "7.5 | 18.3 | 50.7 | 3.2 | -4.7 | 0.7 | 2.0 | 1.62", "10.0 | 22.7 | 85.6 | 4.0 | -6.5 | 1.0 | 2.02 | 1.46", "12.5 | 26.4 | 126.7 | 4.7 | -8.2 | 1.3 | 2.042 | 1.32", "15.0 | 29.4 | 172.8 | 5.2 | -9.9 | 1.5 | 2.065 | 1.2", "17.5 | 31.6 | 222.1 | 5.6 | -11.7 | 1.8 | 2.088 | 1.09", "20.0 | 33.2 | 273.3 | 5.7 | -13.6 | 2.0 | 2.111 | 1.0", "22.5 | 34.2 | 325.8 | 5.7 | -15.4 | 2.0 | 2.134 | 0.92", "25.0 | 34.9 | 378.4 | 5.6 | -17.2 | 2.0 | 2.158 | 0.86", "27.5 | 35.0 | 430.4 | 5.1 | -19.0 | 1.8 | 2.181 | 0.8", "30.0 | 34.8 | 480.8 | 4.7 | -20.7 | 1.6 | 2.206 | 0.75", "32.5 | 32.0 | 527.6 | 0.4 | -24.6 | 0.5 | 2.203 | 0.77"]}, "tests_of_stability_r2SCAN": {"columns": ["strain_percent", "lowest_phonon", "stiffness_of_the_softest_long_wave_GPa"], "rows": ["22.5 | 3.51 THz at q = (0, 0.5, -0.5) | 9.1"]}, "path_PBEsol_strain_percent_and_stress_GPa": "0.0 -0.01; 1.0 2.72; 2.5 6.57; 5.0 12.3; 7.5 17.4; 10.0 21.6; 12.5 25.1; 15.0 27.8; 17.5 29.9; 20.0 31.4; 22.5 32.3; 25.0 32.6; 27.5 32.4", "path_RPBE_strain_percent_and_stress_GPa": "0.0 -0.01; 1.0 2.52; 2.5 6.07; 5.0 11.4; 7.5 15.9; 10.0 19.7; 12.5 22.7; 15.0 25.1; 17.5 26.9; 20.0 28.1; 22.5 28.8; 25.0 29.2; 27.5 29.2; 30.0 28.9; 32.5 28.5", "at_the_highest_stress_r2SCAN": {"space_group": "Imm2 (44)", "stresses_xx_yy_zz_yz_xz_xy_GPa_tension_positive": [0.03, -0.03, 35.0, 0.0, 0.0, 0.0], "bonds_in_the_cell_with_their_lengths_unstrained_and_here_ang": ["2 Ga–N: 1.95 to 2.18", "2 Ga–N: 1.95 to 1.92"], "structure": {"cell_ang": [[1.824, -1.621, 2.03], [1.824, 1.621, 2.03], [0.0, 0.0, 4.061]], "atoms_ang": ["Ga 0.058 0.000 0.000", "N 0.854 0.000 2.030"]}}, "gaps_there_on_HSE06's_mesh_eV": {"HSE06": 1.45, "r2SCAN": 0.8}, "run_times": ["r²SCAN relaxation of the crystal, in VASP (2 atoms): 125 s on 16 vCPUs (AMD EPYC).", "r²SCAN relaxations along the path, in VASP, 2 runs (2 atoms): 749 to 1,238 s each on 16 vCPUs (Intel Xeon).", "HSE06 single point at the peak, in VASP (2 atoms): 300 s on 32 vCPUs (AMD EPYC).", "r²SCAN single point at the peak, in VASP (2 atoms): 13 s on 16 vCPUs (Intel Xeon).", "r²SCAN phonons and stiffness of the unstrained crystal, in VASP (32 atoms): 3,163 s on 32 vCPUs (AMD EPYC).", "r²SCAN phonons and stiffness of the strained crystal, in VASP (32 atoms): 6,527 s on 32 vCPUs (AMD EPYC).", "PBEsol relaxation of the crystal, in VASP (2 atoms): 15 s on 16 vCPUs (AMD EPYC).", "PBEsol relaxations along the path, in VASP (2 atoms): 1,007 s on 16 vCPUs (Intel Xeon).", "RPBE relaxation of the crystal, in VASP (2 atoms): 27 s on 16 vCPUs (Intel Xeon).", "RPBE relaxations along the path, in VASP (2 atoms): 411 s on 16 vCPUs (AMD EPYC)."]}